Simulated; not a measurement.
{"formula": "Fr4CmO4", "space_group": "C2/m", "property": "effective masses", "method": {"name": "r²SCAN+rVV10 without spin–orbit coupling or phonons, as the bare bands' conductivity masses, averaged over each edge's carriers at 300 K", "program": "The DFT code and BoltzTraP2 26.3.1"}, "notes": ["A carrier's mass is the harmonic mean over directions.", "The distance to the next band is the least at one k-point, among the states within 0.1 eV of the edge.", "The masses are averaged over magnetic domains.", "The moments are held in their order, which a real crystal may have lost at 300 K. Another order, even of nearly the same energy, can halve or double a heavy mass.", "Values are capped at 50 mₑ. A heavier mass is only rough, and the interpolation's noise can make it far too light.", "In reality an actinide's 5f bands are much changed by spin–orbit coupling and by correlation, which are left out, so the figures for any edge that is made of them are only a rough guide.", "The remaining notes are on the crystal's structure and ground state.", "Nearly all the compounds of Cm and Fr from which the hull is built are copies of like elements' compounds, so a missing competing phase is likelier than usual.", "r²SCAN+rVV10 can choose the wrong magnetic order, or give one to a crystal that really has none."], "caution": "Some of these results are doubtful; see the notes after them.", "values": {"electron_mass_mₑ": 8.8, "electron_masses_by_direction_mₑ": {"at 18° from the normal to the ab plane": 4.9, "along b": 9.8, "at 18° from a": 28}, "electron_density_of_states_mass_mₑ": 8.1, "effective_density_of_conduction_states_at_300_K_per_cm3": 5.8e+20, "distance_to_the_next_conduction_band_of_its_spin_eV": 0.5, "hole_mass_mₑ": 7.0, "hole_masses_by_direction_mₑ": {"along b": 2.6, "at 2° from a": 24, "at 2° from the normal to the ab plane": "over 50"}, "hole_density_of_states_mass_mₑ": 8.1, "effective_density_of_valence_states_at_300_K_per_cm3": 5.8e+20, "distance_to_the_next_valence_band_of_its_spin_eV": 0.27}, "structure": {"cell": {"a": 14.033, "b": 3.825, "c": 10.273, "beta": 122.53}, "sites": [["Fr", "4i", 0.2069, 0, 0.8081], ["Fr", "4i", 0.4065, 0, 0.6194], ["Cm", "2a", 0, 0, 0], ["O", "4i", 0.1434, 0, 0.2249], ["O", "4i", 0.4273, 0, 0.0682]], "relaxed_in": "r²SCAN+rVV10", "starting_structure": "a guess, made by putting other elements into another crystal's structure, with its cell estimated from like compounds, by learned potentials and a fit to DFT's volumes"}, "ground_state": {"method": "r²SCAN+rVV10", "program": "dft", "energy_above_hull_meV_per_atom": 0, "magnetic_order": "antiferromagnetic"}, "notes_on_the_results": {"notes": ["Holes: 2.60 mₑ along b, 23.8 at 2° from a and 240 at 2° from the normal to the ab plane, with a harmonic mean of 6.97. Their density-of-states mass, with all bands and valleys, is 8.07 mₑ. At the edge's own wavevector, the next band of its spin lies 0.50 eV lower. Among the states within 0.1 eV of the edge, that vertical distance falls to about 0.27 eV.", "The gap of these bands, 0.72 eV, is well under HSE06's, 1.82, so their edges may be other states than the real ones, or have other shapes.", "The magnetic cell is twice as large as the crystal's primitive cell. That folds the bands, so the next band can be the same one, brought from another wavevector.", "The remaining notes are on the crystal's structure and ground state.", "At its size, the gap in r²SCAN+rVV10 is typically 20 to 40% too narrow, by our tests, and can be under half the real one."], "on_the_method": {"known_error": "We have no test on magnets or on bands as narrow as its electrons' and holes', whose masses depend strongly on the functional, and whose real carriers often hop as small polarons."}}, "run_times": {"this_property": ["r²SCAN+rVV10 single point with band energies, 6 runs (18 atoms, 90 k-points, spin-polarised): from 94 s (bands at 61 k-points) to 9.3 min (bands at 320 k-points) on 16 vCPUs (Intel Xeon), summing to 27 min.", "BoltzTraP2, band interpolation and Boltzmann transport (18 atoms, 6 bands, 357 irreducible k-points): 4 s on 4 vCPUs (AMD EPYC).", "Together these used 7.3 vCPU-hours."]}}